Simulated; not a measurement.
{"formula": "K3YIr2O9", "space_group": "P6_3/mmc", "property": "magnetic ground state among collinear orders", "method": {"name": "r²SCAN", "program": "dft", "known_error": "On insulators without a U in our tests, it told rightly whether a magnet has a net moment or is an antiferromagnet in 124 of 135, missed measured ordered moments by 0.4 μB on average, and gave an order to 9 of 22 that really have none. Its competing phases and elements may have used any of our builds. Put on one zero, their energies agreed within 0.13 meV per atom in nine of ten, but about one magnetic run in fifty ended in another state."}, "notes": ["The moments are spins alone, and a site's is that within a sphere whose radius is about 0.4 of its atom's shortest bond. That holds only a third to three quarters of a 4d or 5d ion's spin.", "A label such as O2 counts that element's sites, in the structure's order.", "The values with spin–orbit coupling rest on a further run, with no atom moved and the spins started along c. All the others leave it out.", "With spin–orbit coupling a gap in r²SCAN is usually too narrow, so it needn't be nearer the real one than the gap without.", "The magnetic orders were compared without spin–orbit coupling, which is strong on Ir, and can change which is lowest."], "caution": "Some of these results are doubtful; see the notes after them.", "values": {"magnetic_order": "antiferromagnetic", "kind_of_order_is_decided_in_this_method": true, "net_moment_μB_per_formula_unit": 0.0, "site_moments_μB": {"Ir": [0.95, -0.95], "O2": [0.26, -0.26]}, "with_spin_orbit": {"sizes_of_spin_moments_μB": {"Ir": 0.89, "O": {"from": 0.02, "to": 0.25}}}, "without_it_on_the_same_k_points": {"sizes_of_spin_moments_μB": {"Ir": 0.95, "O": {"from": 0.0, "to": 0.26}}}, "list_of_orders": [{"order": "the ground state's order (spins opposed in all of the Ir–Ir pairs at 2.75 Å and all at 5.67 Å)", "energy_meV_per_magnetic_atom": -181}, {"order": "spins opposed in all of the Ir–Ir pairs at 2.75 Å and 2/3 at 5.67 Å", "energy_meV_per_magnetic_atom": -170}, {"order": "spins opposed in all of the Ir–Ir pairs at 2.75 Å and 1/3 at 5.67 Å", "energy_meV_per_magnetic_atom": -148}, {"order": "spins opposed in all of the Ir–Ir pairs at 2.75 Å and none at 5.67 Å", "energy_meV_per_magnetic_atom": -104}, {"order": "parallel spins", "energy_meV_per_magnetic_atom": 0}]}, "structure": {"cell": {"a": 5.919, "c": 14.519}, "sites": [["K", "2b", 0, 0, 0.25], ["K", "4f", "1/3", "2/3", 0.1065], ["Y", "2a", 0, 0, 0], ["Ir", "4f", "1/3", "2/3", 0.6542], ["O", "6h", 0.5273, 0.0546, 0.25], ["O", "12k", 0.1783, 0.3566, 0.5867]], "relaxed_in": "r²SCAN", "starting_structure": "a guess, made by putting other elements into another crystal's structure, and relaxing or resizing it with learned potentials"}, "ground_state": {"method": "r²SCAN", "program": "dft", "energy_above_hull_meV_per_atom": 0}, "notes_on_the_results": {"notes": ["By their coarse meshes of k-points, the list's energies can be several meV off.", "Spins are opposed in all of the Ir–Ir pairs at 2.78 Å. The spins form alternating (001) layers, 2.8 to 4.5 Å apart.", "This is the lowest state found from ten collinear starts. The list's distances and energies, per Ir, are from rougher runs with fewer k-points, on the structure relaxed from parallel spins. With the two compared states relaxed and with the full k-points, this state lies 201 meV per Ir below parallel spins. The list leaves out further states, from −94 up. In the list, the state at 0 is a metal.", "Without a U, the gap in r²SCAN of a compound with moments on an open d shell can be several times too narrow."]}}